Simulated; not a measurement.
{"material": "P-3m1 TiTe₂(0001) on P-3m1 MgBe₂N₂(0001)", "family": "metals on semiconductors and insulators", "design": {"substrate": "MgBe2N2", "film": "TiTe2", "fit": 1}, "method": "One abrupt interface between two stoichiometric slabs in vacuum, at 0 K, with the film strained to the substrate. Indices are on the axes of each space group's standard setting. Each crystal was relaxed beforehand in r²SCAN+rVV10 in VASP. The learned potential PET-MAD ranked its faces and endings, and with D3 chose the arrangement, and but for magnetic metals and some other magnets set the film's thinning and inner displacements and each slab's far face, which DFT holds as they are. r²SCAN+rVV10 in our DFT code (PAW, 480 eV, dipole correction) relaxed up to 6 Å on each side of the interface, and the same atoms of each slab alone, for up to three pairs of endings. The values are those of the pair with the highest work of separation less the cost of its two cuts, which is the potential's less what the bare slabs gain in DFT. Band edges are those of the unstrained bulk crystals in HSE06, plus any spin–orbit shift from r²SCAN in VASP, lined up by the atoms' potentials in each slab's middle, and followed to the interface along any field there.", "check_against_measurements": {"summary": "The barriers were compared with published measurements on 249 pairs, whatever face was measured and with a pair's two barriers related by its measured gap, and were 0.45 eV off for electrons and 0.53 for holes (root mean square), with the largest misses on wide gaps. Their differences between two substrates under one metal beat predicting none, though for electrons only narrowly without the gaps of over 5 eV, but those between two metals on one substrate didn't: they were 0.44 eV off against 0.38, though 70% of those measured at 0.2 eV or more had the right sign. The works were compared with those of 62 pairs, mostly from liquid drops on ceramics or glass and then raised by 28% (the median by which the solid metals' calculated surface energies exceed their liquids' measured surface tensions), and were 0.76 J/m² too high on average, most of all on nitrides, SiC and diamond, and their differences were worse than predicting none (1.04 against 0.54 J/m²). The dipole is unchecked. Where two metals' barriers were calculated to differ by 0.65 eV or more, the measured difference was typically a third of that, so a ranking of metals is the calculation's, and may not hold in real contacts. The 25 electron barriers that were calculated at 0.6 eV or less, with 1.5 eV or more for holes, were 0.5 eV too low on average. About a fifth of the library was added after this comparison: most of its magnets, ordered alloys and semimetals, every crystal of over 24 atoms, and those with Pr, Nd or a noble gas. Eleven electron barriers with those metals, seven of them Cr's, were then 0.77 eV off, or 0.43 without Cr on BN, which was 2.2 eV too low. Three more were stopped unfinished.", "properties": {"electron barrier": {"bar": "missed, with an error in a change of substrate of 0.63 eV, against a bar of 0.40 and 1.31 for predicting no change", "least_change_taken_as_resolved": "0.65 eV"}, "hole barrier": {"bar": "missed, with an error in a change of substrate of 0.80 eV, against a bar of 0.40 and 1.71 for predicting no change", "least_change_taken_as_resolved": "0.8 eV"}}, "failed": {"a barrier's change between two metals on one substrate": "an error of 0.44 eV, against a bar of 0.40 and 0.38 for predicting no change", "work of separation": "an error in a change of 1.04 J/m², against a bar of 0.45 and 0.54 for predicting no change"}}, "known_limit": "Against measurements of liquid metals on crystals with a gap, this method's works of separation did worse than predicting no change. They are those of ideal, clean faces, and can be many times the measured ones, above all on diamond, SiC and nitrides.", "warnings": ["Nothing tests whether the two crystals would react, or whether this interface could be grown. Other faces, endings or oxygen contents can give very different values."], "caution": "Some of these results are doubtful; see the notes after them.", "substrate": {"formula": "MgBe2N2", "space_group": "P-3m1", "lattice_lengths_A": [2.937, 2.937, 5.053], "face": "(0001)", "cells_in_the_ending": 1, "outer_planes_before_relaxing": "Be, N at 0.5 Å, Mg at 1.9 Å", "hse06_gap_eV": 5.43, "r2scan_rvv10_gap_without_spin_orbit_coupling_eV": 4.77, "spin_orbit_coupling_included": false, "bare_ionisation_energy_eV": 5.26, "bare_electron_affinity_eV": -0.17}, "film": {"formula": "TiTe2", "space_group": "P-3m1", "lattice_lengths_A": [3.782, 3.782, 6.66], "face": "(0001)", "cells_in_the_ending": 1, "outer_planes_before_relaxing": "Te, Ti at 1.7 Å", "note": "The lattice lengths are the unstrained crystal's, and the bare levels the strained film's.", "bare_work_function_eV": 5.1}, "fit": "4 cells of TiTe₂(0001) on 7 of MgBe₂N₂(0001), with [2-1-10] along [5-4-10], in 52.3 Å² and 164 atoms; the film is strained by +2.7% and +2.7% in the plane and −3.5% along its normal", "values": {"electron_barrier_eV": 4.77, "hole_barrier_eV": 0.66, "work_of_separation_J_per_m2": 0.37, "shortest_distance_across_A": 3.13, "interface_dipole_eV": 0.51}, "standard_errors": {"electron_barrier_eV": 0.2, "hole_barrier_eV": 0.2, "interface_dipole_eV": 0.2}, "definitions": {"electron_barrier_eV": "The substrate's conduction edge less the Fermi level.", "hole_barrier_eV": "The Fermi level less the substrate's valence edge.", "work_of_separation_J_per_m2": "The energy to part the interface into two relaxed slabs, with the film still strained.", "shortest_distance_across_A": "The shortest distance between an atom of the substrate and one of the film.", "interface_dipole_eV": "How far joining raises the film's levels against the substrate's, from where a common vacuum level puts them.", "standard_errors": "Rough allowances for tied endings, a field in a slab, charge in r²SCAN's bands or a semimetal's gap on the k-mesh. They aren't statistical, and leave out the method's own error."}, "search": ["the learned potential PET-MAD, with D3's dispersion, relaxed 32 placings, and has a work of separation of 0.58 J/m² for this one", "MgBe₂N₂ ends, before relaxing and in one cell of its face, in Be, N at 0.5 Å, Mg at 1.9 Å", "TiTe₂ ends, before relaxing and in one cell of its face, in Te, Ti at 1.7 Å"], "other_endings": [], "bonding": "shortest distance across 3.13 Å (Te–Be, the film's atom first); contacts within 1.17 times their covalent radii and 0.7 Å of both atoms' shortest: none", "structure": {"cell_A": [[-1.469, 7.631, 0.0], [-5.874, -5.087, 0.0], [0.0, 0.0, 44.8]], "symbols": "Be N Mg N Be Be N Mg N Be Be N Mg N Be Be N Mg N Be Be N Mg N Be Be N Mg N Be Be N Mg N Be Be N Mg N Be Be N Mg N Be Be N Mg N Be Be N Mg N Be Be N Mg N Be Be N Mg N Be Be N Mg N Be Be N Mg N Be Be N Mg N Be Be N Mg N Be Be N Mg N Be Be N Mg N Be Be N Mg N Be Be N Mg N Be Be N Mg N Be Be N Mg N Be Be N Mg N Be Be N Mg N Be Be N Mg N Be Be N Mg N Be Be N Mg N Be Te Ti Te Te Ti Te Te Ti Te Te Ti Te Te Ti Te Te Ti Te Te Ti Te Te Ti Te", "substrate_atoms": 140, "positions_from_the_learned_potential_A": [[-2.93, -1.7, 6.78], [-4.4, -0.85, 7.13], [-4.4, -2.54, 8.58], [-2.93, -1.69, 9.98], [-4.4, -0.85, 10.45], [-2.94, -1.7, 11.74], [-4.41, -0.85, 12.22], [-4.41, -2.54, 13.62], [-2.94, -1.7, 15.01], [-4.41, -0.85, 15.49], [-2.94, -1.7, 16.79], [-4.41, -0.85, 17.27], [-4.41, -2.54, 18.67], [-2.94, -1.7, 20.07], [-4.41, -0.85, 20.55], [-2.94, -1.69, 21.84], [-4.41, -0.85, 22.3], [-4.41, -2.53, 23.72], [-2.94, -1.69, 25.14], [-4.42, -0.86, 25.59], [-4.4, 0.85, 6.78], [-5.87, 1.7, 7.13], [-5.87, 0.0, 8.58], [-4.4, 0.85, 9.98], [-5.87, 1.7, 10.45], [-4.41, 0.85, 11.74], [-5.87, 1.7, 12.22], [-5.87, -0.0, 13.62], [-4.41, 0.85, 15.01], [-5.87, 1.7, 15.49], [-4.41, 0.85, 16.79], [-5.87, 1.7, 17.27], [-5.87, -0.0, 18.67], [-4.41, 0.85, 20.07], [-5.87, 1.7, 20.55], [-4.41, 0.85, 21.85], [-5.87, 1.69, 22.3], [-5.87, 0.0, 23.74], [-4.4, 0.85, 25.17], [-5.87, 1.71, 25.59], [-1.47, 0.85, 6.78], [-2.94, 1.7, 7.13], [-2.93, 0.0, 8.58], [-1.46, 0.85, 9.98], [-2.93, 1.7, 10.45], [-1.47, 0.85, 11.74], [-2.94, 1.7, 12.22], [-2.94, -0.0, 13.62], [-1.47, 0.85, 15.01], [-2.94, 1.7, 15.49], [-1.47, 0.85, 16.79], [-2.94, 1.7, 17.27], [-2.94, -0.0, 18.67], [-1.47, 0.85, 20.07], [-2.94, 1.7, 20.55], [-1.47, 0.84, 21.84], [-2.94, 1.69, 22.3], [-2.94, 0.0, 23.74], [-1.45, 0.83, 25.11], [-2.92, 1.69, 25.59], [-2.93, 3.39, 6.78], [-4.4, 4.24, 7.13], [-4.4, 2.55, 8.58], [-2.93, 3.39, 9.98], [-4.4, 4.24, 10.45], [-2.94, 3.39, 11.74], [-4.41, 4.24, 12.22], [-4.41, 2.54, 13.62], [-2.94, 3.39, 15.01], [-4.41, 4.24, 15.49], [-2.94, 3.39, 16.79], [-4.41, 4.24, 17.27], [-4.41, 2.54, 18.67], [-2.94, 3.39, 20.07], [-4.41, 4.24, 20.55], [-2.94, 3.39, 21.84], [-4.41, 4.24, 22.3], [-4.4, 2.54, 23.74], [-2.94, 3.39, 25.14], [-4.4, 4.25, 25.51], [-5.87, 3.39, 6.78], [-5.87, -3.39, 7.13], [-7.34, 2.55, 8.58], [-5.87, 3.39, 9.98], [-5.87, -3.39, 10.45], [-5.87, 3.39, 11.74], [-5.87, -3.39, 12.22], [0.0, 0.0, 13.62], [-5.87, 3.39, 15.01], [-5.87, -3.39, 15.49], [-5.87, 3.39, 16.79], [-5.87, -3.39, 17.27], [0.0, 0.0, 18.67], [-5.87, 3.39, 20.07], [-5.87, -3.39, 20.55], [-5.87, 3.39, 21.85], [-5.88, -3.39, 22.29], [-7.33, 2.54, 23.72], [-5.87, 3.41, 25.11], [-5.87, -3.39, 25.49], [-5.87, -1.7, 6.78], [-1.47, 4.24, 7.13], [-1.46, 2.55, 8.58], [-5.87, -1.69, 9.98], [-1.47, 4.24, 10.45], [-5.87, -1.7, 11.74], [-1.47, 4.24, 12.22], [-1.47, 2.54, 13.62], [-5.87, -1.7, 15.01], [-1.47, 4.24, 15.49], [-5.87, -1.7, 16.79], [-1.47, 4.24, 17.27], [-1.47, 2.54, 18.67], [-5.87, -1.7, 20.07], [-1.47, 4.24, 20.55], [-5.88, -1.7, 21.85], [-1.47, 4.24, 22.3], [-1.48, 2.54, 23.72], [-5.89, -1.7, 25.11], [-1.48, 4.23, 25.51], [-1.47, 5.94, 6.78], [-1.47, -0.85, 7.13], [-2.93, 5.09, 8.58], [-1.46, 5.94, 9.98], [-1.47, -0.85, 10.45], [-1.47, 5.94, 11.74], [-1.47, -0.85, 12.22], [-2.94, 5.09, 13.62], [-1.47, 5.94, 15.01], [-1.47, -0.85, 15.49], [-1.47, 5.94, 16.79], [-1.47, -0.85, 17.27], [-2.94, 5.09, 18.67], [-1.47, 5.94, 20.07], [-1.47, -0.85, 20.55], [-1.47, 5.93, 21.84], [-1.47, -0.85, 22.3], [-2.94, 5.09, 23.71], [-1.46, 5.93, 25.14], [-1.46, -0.86, 25.51], [-4.4, 0.85, 38.02], [-6.61, 0.42, 36.36], [-5.87, 2.55, 34.7], [-4.41, 0.85, 31.68], [-6.61, 0.39, 30.04], [-5.89, 2.48, 28.34], [-3.67, -2.97, 38.02], [-5.87, -3.4, 36.36], [-5.14, -1.27, 34.7], [-3.71, -2.96, 31.65], [-5.88, -3.39, 29.93], [-5.08, -1.24, 28.34], [-1.47, 3.39, 38.02], [-3.67, 2.96, 36.36], [-2.93, 5.09, 34.7], [-1.47, 3.37, 31.65], [-3.7, 2.99, 30.04], [-2.95, 5.09, 28.38], [-0.73, -0.42, 38.02], [-2.94, -0.86, 36.36], [-2.2, 1.28, 34.7], [-0.72, -0.4, 31.65], [-2.91, -0.84, 30.04], [-2.27, 1.32, 28.34]], "relaxed_positions_A": [[-2.93, -1.7, 6.78], [-4.4, -0.85, 7.13], [-4.4, -2.54, 8.58], [-2.93, -1.69, 9.98], [-4.4, -0.85, 10.45], [-2.94, -1.7, 11.74], [-4.41, -0.85, 12.22], [-4.41, -2.54, 13.62], [-2.94, -1.7, 15.01], [-4.41, -0.85, 15.49], [-2.94, -1.7, 16.79], [-4.41, -0.85, 17.27], [-4.41, -2.54, 18.67], [-2.94, -1.7, 20.07], [-4.41, -0.85, 20.55], [-2.94, -1.7, 21.84], [-4.41, -0.85, 22.32], [-4.41, -2.54, 23.72], [-2.94, -1.69, 25.16], [-4.41, -0.85, 25.54], [-4.4, 0.85, 6.78], [-5.87, 1.7, 7.13], [-5.87, 0.0, 8.58], [-4.4, 0.85, 9.98], [-5.87, 1.7, 10.45], [-4.41, 0.85, 11.74], [-5.87, 1.7, 12.22], [-5.87, 0.0, 13.62], [-4.41, 0.85, 15.01], [-5.87, 1.7, 15.49], [-4.41, 0.85, 16.79], [-5.87, 1.7, 17.27], [-5.87, 0.0, 18.67], [-4.41, 0.85, 20.07], [-5.87, 1.7, 20.55], [-4.41, 0.85, 21.84], [-5.87, 1.7, 22.32], [-5.87, 0.0, 23.73], [-4.41, 0.85, 25.18], [-5.87, 1.7, 25.54], [-1.47, 0.85, 6.78], [-2.94, 1.7, 7.13], [-2.93, 0.0, 8.58], [-1.46, 0.85, 9.98], [-2.93, 1.7, 10.45], [-1.47, 0.85, 11.74], [-2.94, 1.7, 12.22], [-2.94, 0.0, 13.62], [-1.47, 0.85, 15.01], [-2.94, 1.7, 15.49], [-1.47, 0.85, 16.79], [-2.94, 1.7, 17.27], [-2.94, 0.0, 18.67], [-1.47, 0.85, 20.07], [-2.94, 1.7, 20.55], [-1.47, 0.85, 21.84], [-2.94, 1.7, 22.32], [-2.94, 0.0, 23.73], [-1.46, 0.84, 25.15], [-2.93, 1.69, 25.54], [-2.93, 3.39, 6.78], [-4.4, 4.24, 7.13], [-4.4, 2.55, 8.58], [-2.93, 3.39, 9.98], [-4.4, 4.24, 10.45], [-2.94, 3.39, 11.74], [-4.41, 4.24, 12.22], [-4.41, 2.54, 13.62], [-2.94, 3.39, 15.01], [-4.41, 4.24, 15.49], [-2.94, 3.39, 16.79], [-4.41, 4.24, 17.27], [-4.41, 2.54, 18.67], [-2.94, 3.39, 20.07], [-4.41, 4.24, 20.55], [-2.94, 3.39, 21.84], [-4.41, 4.24, 22.31], [-4.41, 2.54, 23.73], [-2.94, 3.39, 25.17], [-4.4, 4.24, 25.52], [-5.87, 3.39, 6.78], [-5.87, -3.39, 7.13], [-7.34, 2.55, 8.58], [-5.87, 3.39, 9.98], [-5.87, -3.39, 10.45], [-5.87, 3.39, 11.74], [-5.87, -3.39, 12.22], [0.0, 0.0, 13.62], [-5.87, 3.39, 15.01], [-5.87, -3.39, 15.49], [-5.87, 3.39, 16.79], [-5.87, -3.39, 17.27], [0.0, 0.0, 18.67], [-5.87, 3.39, 20.07], [-5.87, -3.39, 20.55], [-5.87, 3.39, 21.84], [-5.87, -3.39, 22.31], [-7.34, 2.54, 23.72], [-5.87, 3.4, 25.15], [-5.87, -3.39, 25.5], [-5.87, -1.7, 6.78], [-1.47, 4.24, 7.13], [-1.46, 2.55, 8.58], [-5.87, -1.69, 9.98], [-1.47, 4.24, 10.45], [-5.87, -1.7, 11.74], [-1.47, 4.24, 12.22], [-1.47, 2.54, 13.62], [-5.87, -1.7, 15.01], [-1.47, 4.24, 15.49], [-5.87, -1.7, 16.79], [-1.47, 4.24, 17.27], [-1.47, 2.54, 18.67], [-5.87, -1.7, 20.07], [-1.47, 4.24, 20.55], [-5.88, -1.7, 21.84], [-1.47, 4.24, 22.31], [-1.47, 2.54, 23.72], [-5.88, -1.7, 25.15], [-1.47, 4.24, 25.52], [-1.47, 5.94, 6.78], [-1.47, -0.85, 7.13], [-2.93, 5.09, 8.58], [-1.46, 5.94, 9.98], [-1.47, -0.85, 10.45], [-1.47, 5.94, 11.74], [-1.47, -0.85, 12.22], [-2.94, 5.09, 13.62], [-1.47, 5.94, 15.01], [-1.47, -0.85, 15.49], [-1.47, 5.94, 16.79], [-1.47, -0.85, 17.27], [-2.94, 5.09, 18.67], [-1.47, 5.94, 20.07], [-1.47, -0.85, 20.55], [-1.47, 5.93, 21.84], [-1.47, -0.85, 22.31], [-2.94, 5.09, 23.72], [-1.47, 5.93, 25.17], [-1.47, -0.85, 25.52], [-4.41, 0.85, 38.4], [-6.61, 0.42, 36.74], [-5.88, 2.56, 35.08], [-4.41, 0.86, 31.87], [-6.61, 0.42, 30.22], [-5.88, 2.52, 28.56], [-3.67, -2.96, 38.4], [-5.88, -3.39, 36.74], [-5.14, -1.26, 35.08], [-3.68, -2.96, 31.86], [-5.88, -3.38, 30.2], [-5.12, -1.26, 28.56], [-1.47, 3.4, 38.4], [-3.68, 2.96, 36.74], [-2.94, 5.1, 35.08], [-1.47, 3.39, 31.86], [-3.69, 2.98, 30.22], [-2.94, 5.09, 28.57], [-0.74, -0.42, 38.4], [-2.94, -0.85, 36.74], [-2.2, 1.28, 35.08], [-0.73, -0.41, 31.86], [-2.93, -0.83, 30.22], [-2.23, 1.29, 28.56]], "largest_force_eV_per_A": 0.03}, "notes_on_the_results": {"warnings": ["The Fermi level has reached r²SCAN's own valence band, whose carriers hold it back, so the barriers are less sure. The edges are read just behind the relaxed atoms."]}, "run_times": ["structure search with the learned potential PET-MAD and D3 (164 atoms): 306 s on 16 vCPUs (AMD EPYC).", "r²SCAN+rVV10 potentials and edges of a bulk crystal in our DFT code (5 atoms): 4 s on 16 vCPUs (AMD EPYC).", "HSE06 band edges of a bulk crystal in our DFT code (5 atoms): 5 s on 16 vCPUs (AMD EPYC).", "r²SCAN+rVV10 relaxation of a slab in our DFT code, 3 runs (24 to 164 atoms): 71 to 755 s each on 16 vCPUs (AMD EPYC, Intel Xeon).", "r²SCAN+rVV10 single point of a slab in our DFT code, 3 runs (24 to 164 atoms): 102 to 493 s each on 16 vCPUs (AMD EPYC, Intel Xeon)."]}